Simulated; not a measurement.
{"title": "Mg dissolved in NbB₂", "series": ["Guests in NbB₂, between the sites", "Guests in NbB₂, on the Nb site", "Mg in conducting borides, oxides and phosphides, between the sites", "Mg in conducting borides, oxides and phosphides, on a metal's site"], "method": "Plane-wave PAW DFT in our DFT code, in a neutral periodic cell of the ideal crystal, of fixed size, at 0 K, with no zero-point energy or spin–orbit coupling. The learned potential PET-OMat-S 1.0 proposed starting structures, and gives none of the values. r²SCAN relaxed them with quicker settings: a 2×2×2 k-mesh, a smearing of 0.2 eV, coarser grids, larger cores for a host's late metals, and plane waves that fade out around 390 eV. r²SCAN's energies are single points at those structures, on a 6×6×5 mesh (interpolated from a coarser one) with that cutoff at 390 eV and a search for lower electronic and magnetic states, and are extrapolated from a smearing of 0.1 eV to none. PBEsol, RPBE and optB86b-vdW gave single points on the coarse mesh, with spin only where r²SCAN has moments and with those structures stretched to each one's own lattice, and take r²SCAN's correction for the mesh.", "definitions": "A solution energy is that of putting one guest atom in the crystal, and is positive where that costs energy. The guest comes from hexagonal close-packed Mg. A removed host atom joins its own pure element (body-centred cubic Nb; α-rhombohedral B), so energies for different sites aren't for one equilibrium. A relaxation volume is by how much the defect would swell the crystal at a fixed shape (which the bulk modulus also assumes), from the cell's pressure. The strain energy is roughly what that swelling would take off the solution energy, and hasn't been taken off.", "known_errors": "These solution energies haven't been checked against measurements. In tests, a final mesh 1.6 times as dense moved 9 solution energies by 0.03 eV on average (0.9% of their size, and 0.06 eV at most). Cells of twice the size moved 15 solution energies by 0.05 eV on average (1.4% of their size, and 0.19 eV at most). VASP in our DFT code's place moved 9 solution energies by 0.01 eV on average (0.3% of their size, and 0.03 eV at most).", "host": {"name": "NbB₂", "structure": "AlB₂ type", "space_group": "P6/mmm (191)", "r²SCAN lattice constants, Å": [3.102, 3.102, 3.324], "r²SCAN bulk modulus, GPa": 297, "supercell": "192 sites, at least 12.41 Å from their images", "formation energy, eV per atom": {"r²SCAN": -0.75, "PBEsol": -0.79, "RPBE": -0.71, "optB86b-vdW": -0.74}, "r²SCAN mean Bader charges, e": {"Nb": 1.42, "B": -0.71}}, "sites": {"on the Nb site": {"solution energy, eV": {"against pure Nb": {"r²SCAN": 0.83, "PBEsol": 1.15, "RPBE": 1.0, "optB86b-vdW": 0.92}}, "agreement": "r²SCAN, PBEsol, RPBE and optB86b-vdW put it from 0.83 to 1.15 eV, a spread of 39% of r²SCAN's value.", "in r²SCAN": {"guest's nearest atoms' distances, Å": {"B": [2.43, 2.43, 2.43, 2.43, 2.43, 2.43, 2.43, 2.43, 2.43, 2.43, 2.43, 2.43], "Nb": [3.1, 3.1, 3.1, 3.1, 3.1, 3.1]}, "guest's Bader charge, e": 1.7, "guest's Bader volume, Å³": 4.5, "guest's moment, μB": 0.0, "relaxation volume, Å³": -0.6, "those distances in the perfect crystal, Å": {"B": [2.44, 2.44, 2.44, 2.44, 2.44, 2.44, 2.44, 2.44, 2.44, 2.44, 2.44, 2.44], "Nb": [3.1, 3.1, 3.1, 3.1, 3.1, 3.1]}, "guest's distance from the site, Å": 0.0, "largest move of a host atom, Å": 0.03, "strain energy of the fixed cell, eV": 0.0, "atoms around the guest (x y z from it, Å)": "B 1.54 0.89 1.65; B -1.54 -0.89 1.65; B 1.54 -0.89 1.65; B -1.54 0.89 1.65; B -1.54 -0.89 -1.65; B -1.54 0.89 -1.65; B 1.54 0.89 -1.65; B 1.54 -0.89 -1.65; B 0.00 -1.78 -1.65; B 0.00 1.78 1.65; B 0.00 -1.78 1.65; B 0.00 1.78 -1.65; Nb 3.10 0.00 0.00; Nb -3.10 0.00 0.00; Nb -1.55 -2.69 0.00; Nb 1.55 -2.69 0.00; Nb 1.55 2.69 0.00; Nb -1.55 2.69 0.00; Nb 0.00 0.00 3.36; Nb 0.00 0.00 -3.36"}}, "added, as an interstitial": {"solution energy, eV": {"r²SCAN": 9.59, "PBEsol": 9.83, "RPBE": 9.44, "optB86b-vdW": 9.42}, "agreement": "r²SCAN, PBEsol, RPBE and optB86b-vdW put it from 9.42 to 9.83 eV, a spread of 4% of r²SCAN's value.", "in r²SCAN": {"form": "The guest is on a site of B, 0.07 Å from its centre. Empty or shared site: B (1.7 Å from the guest). An atom of B (2.1 Å from the guest) lies off the sites, 1.57 Å from an atom of B. An atom of B (2.1 Å from the guest) lies off the sites, 1.57 Å from an atom of B.", "guest's nearest atoms' distances, Å": {"B": [2.05, 2.05, 2.06, 2.06], "Nb": [2.6, 2.6, 2.63, 2.63, 2.63, 2.63]}, "guest's moment, μB": 0.0, "relaxation volume, Å³": 22.4, "atoms around the guest (x y z from it, Å)": "B -1.73 1.08 0.00; B 1.74 1.08 0.00; B 0.00 -1.90 0.79; B 0.00 -1.90 -0.78; Nb 0.00 1.95 -1.73; Nb 0.00 1.95 1.73; Nb 1.64 -0.83 1.88; Nb -1.64 -0.83 1.88; Nb -1.64 -0.84 -1.88; Nb 1.64 -0.83 -1.88; B 1.43 -2.58 0.00; B -1.43 -2.58 0.00; B -3.11 0.07 0.00; B 3.11 0.07 0.00; B 1.57 2.79 0.00; B -1.57 2.79 0.00; B 0.00 0.08 -3.35; B 0.00 0.08 3.35; B -3.05 -1.71 0.00; B 3.05 -1.71 0.00", "strain energy of the fixed cell, eV": 0.26}}}, "notes_on_the_results": {"doubts": ["In r²SCAN this ideal crystal would gain by forming vacancies at any chemical potentials, so a real one probably differs from it, and nothing is given for an equilibrium."]}, "run_times": ["r²SCAN relaxation of the perfect supercell, in our DFT code (192 atoms): 84 s on 16 vCPUs (AMD EPYC).", "r²SCAN single points at the full cutoff, on the fine mesh with a search for lower electronic states, and on the coarse mesh, in our DFT code (192 atoms): 821 s on 16 vCPUs (AMD EPYC).", "single points in PBEsol, RPBE, optB86b-vdW, in our DFT code (192 atoms): 158 s on 8 vCPUs (AMD EPYC).", "relaxations of a reference crystal or molecule in each functional, in our DFT code, 8 runs (1 to 36 atoms): 5 to 49 s each on 8 vCPUs (AMD EPYC).", "a search for single sites' forms with the learned potential PET-OMat-S 1.0, which only proposes structures (192 atoms): 113 s on 4 vCPUs (AMD EPYC).", "r²SCAN relaxations of one site, in our DFT code (192 atoms): 166 s on 8 vCPUs (AMD EPYC 9755).", "r²SCAN single points at the full cutoff, on the fine mesh with a search for lower electronic states, and on the coarse mesh, in our DFT code, 6 runs (192 to 193 atoms): 31 to 37 s each on one H100.", "single points in PBEsol, RPBE, optB86b-vdW, in our DFT code, 2 runs (192 to 193 atoms): 11 to 33 s each on one H100.", "a search for forms and paths with the learned potential PET-OMat-S 1.0, which only proposes structures (193 atoms): 1,489 s on 8 vCPUs (AMD EPYC).", "a stretch of the search for the lowest path, which is many r²SCAN relaxations and elastic bands, in our DFT code (193 atoms): 572 s on one H100."]}